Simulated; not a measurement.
{"series": "Reactions of Rh(Me-amd)(CO)2 in the gas: abstraction at C–H", "what_changes": "the other molecule", "about": "These values are gathered from the members' own records, and the series may have further members that aren't given here. A pair of members is compared in the methods that have both. The methods disagree on it if two put it in opposite orders, each by more than any stated margin, and it's otherwise too close to tell if one is within that margin. Signs are counted likewise. A percentage is null where the mean size is within the margin. Agreement between methods doesn't show that they're right.", "quantities": [{"quantity": "the reaction's enthalpy at 298 K, in kJ/mol", "methods_and_checks": ["Single points in def2-TZVPD in PySCF, on ωB97X-D3(BJ) structures (or in a few cases ωB97X-V's) that the learned potential OrbMol-v2 proposed, with harmonic thermal terms. Each is one reaction of free molecules in the gas, which was listed by rule, and the pair may react faster in another way. Against measurements on small molecules, ωB97M-V missed three of our five marks. Its reaction enthalpies are off by 7 kJ/mol on average (8%) in 27 cases with no transition metal, which passed, and by 20 (24%) in 14 with one, which missed. Its 16 rates of abstraction are off threefold on average, which passed. Its 12 other rates are off twentyfold, and their changes between like cases by 106%, which missed. The worst are its only two of transition metals: Ti(NMe2)4 with NH3 is ten million times too slow, for no known reason, and Fe(CO)4 with H2, which changes spin, 20,000 times too fast. Its 20 activation energies are off by 7 kJ/mol (42%), which missed. In that order CCSD(T), which lacks that Ti case, is off by 6%, 16%, elevenfold, eightfold and 21%. Four more cases have no calculated rate. Nearly all the rates are of silanes and germanes, and none is of Mo, W, Ru, Rh or Ir, nor of an exchange between centres, a silylation, an addition to an oxo or a transfer of O."], "members": [{"member": "Rh(Me-amd)(CO)2 + Br → Rh(CH3NC(CH2)NCH3)(CO)2 + HBr (Me-amd is N,N'-dimethylacetamidinate, C4H9N2)", "note": "Its own record has doubts.", "ωB97M-V": 46.3, "PW6B95-D3(BJ)": 34.8, "PBE0-D3(BJ)": 30.0, "r²SCAN-D4": 12.7}, {"member": "Rh(Me-amd)(CO)2 + Br → Rh(CH3NC(CH3)NCH2)(CO)2 + HBr (Me-amd is N,N'-dimethylacetamidinate, C4H9N2)", "note": "Its own record has doubts.", "ωB97M-V": -1.2, "PW6B95-D3(BJ)": -12.3, "PBE0-D3(BJ)": -14.0, "r²SCAN-D4": -26.0}, {"member": "Rh(Me-amd)(CO)2 + CH3 → Rh(CH3NC(CH2)NCH3)(CO)2 + CH4 (Me-amd is N,N'-dimethylacetamidinate, C4H9N2)", "ωB97M-V": -34.3, "PW6B95-D3(BJ)": -42.8, "PBE0-D3(BJ)": -38.7, "r²SCAN-D4": -42.2}, {"member": "Rh(Me-amd)(CO)2 + CH3 → Rh(CH3NC(CH3)NCH2)(CO)2 + CH4 (Me-amd is N,N'-dimethylacetamidinate, C4H9N2)", "ωB97M-V": -81.8, "PW6B95-D3(BJ)": -89.9, "PBE0-D3(BJ)": -82.7, "r²SCAN-D4": -80.9}, {"member": "Rh(Me-amd)(CO)2 + Cl → Rh(CH3NC(CH2)NCH3)(CO)2 + HCl (Me-amd is N,N'-dimethylacetamidinate, C4H9N2)", "note": "Its own record has doubts.", "ωB97M-V": -26.8, "PW6B95-D3(BJ)": -32.3, "PBE0-D3(BJ)": -35.3, "r²SCAN-D4": -50.4}, {"member": "Rh(Me-amd)(CO)2 + Cl → Rh(CH3NC(CH3)NCH2)(CO)2 + HCl (Me-amd is N,N'-dimethylacetamidinate, C4H9N2)", "note": "Its own record has doubts.", "ωB97M-V": -74.3, "PW6B95-D3(BJ)": -79.4, "PBE0-D3(BJ)": -79.3, "r²SCAN-D4": -89.1}, {"member": "Rh(Me-amd)(CO)2 + F → Rh(CH3NC(CH2)NCH3)(CO)2 + HF (Me-amd is N,N'-dimethylacetamidinate, C4H9N2)", "ωB97M-V": -156.1, "PW6B95-D3(BJ)": -162.0, "PBE0-D3(BJ)": -161.3, "r²SCAN-D4": -177.6}, {"member": "Rh(Me-amd)(CO)2 + F → Rh(CH3NC(CH3)NCH2)(CO)2 + HF (Me-amd is N,N'-dimethylacetamidinate, C4H9N2)", "note": "Its own record has doubts.", "ωB97M-V": -203.6, "PW6B95-D3(BJ)": -209.1, "PBE0-D3(BJ)": -205.3, "r²SCAN-D4": -216.3}, {"member": "Rh(Me-amd)(CO)2 + H → Rh(CH3NC(CH2)NCH3)(CO)2 + H2 (Me-amd is N,N'-dimethylacetamidinate, C4H9N2)", "ωB97M-V": -26.7, "PW6B95-D3(BJ)": -34.6, "PBE0-D3(BJ)": -27.6, "r²SCAN-D4": -51.0}, {"member": "Rh(Me-amd)(CO)2 + H → Rh(CH3NC(CH3)NCH2)(CO)2 + H2 (Me-amd is N,N'-dimethylacetamidinate, C4H9N2)", "ωB97M-V": -74.2, "PW6B95-D3(BJ)": -81.7, "PBE0-D3(BJ)": -71.6, "r²SCAN-D4": -89.8}, {"member": "Rh(Me-amd)(CO)2 + NH2 → Rh(CH3NC(CH2)NCH3)(CO)2 + NH3 (Me-amd is N,N'-dimethylacetamidinate, C4H9N2)", "ωB97M-V": -42.6, "PW6B95-D3(BJ)": -47.9, "PBE0-D3(BJ)": -47.2, "r²SCAN-D4": -52.4}, {"member": "Rh(Me-amd)(CO)2 + NH2 → Rh(CH3NC(CH3)NCH2)(CO)2 + NH3 (Me-amd is N,N'-dimethylacetamidinate, C4H9N2)", "note": "Its own record has doubts.", "ωB97M-V": -90.1, "PW6B95-D3(BJ)": -95.0, "PBE0-D3(BJ)": -91.3, "r²SCAN-D4": -91.1}, {"member": "Rh(Me-amd)(CO)2 + O → Rh(CH3NC(CH2)NCH3)(CO)2 + OH (Me-amd is N,N'-dimethylacetamidinate, C4H9N2) (O as a triplet)", "note": "Its own record has doubts.", "ωB97M-V": -25.3, "PW6B95-D3(BJ)": -29.6, "PBE0-D3(BJ)": -35.2, "r²SCAN-D4": -57.2}, {"member": "Rh(Me-amd)(CO)2 + O → Rh(CH3NC(CH3)NCH2)(CO)2 + OH (Me-amd is N,N'-dimethylacetamidinate, C4H9N2) (O as a triplet)", "note": "Its own record has doubts.", "ωB97M-V": -72.8, "PW6B95-D3(BJ)": -76.7, "PBE0-D3(BJ)": -79.2, "r²SCAN-D4": -95.9}, {"member": "Rh(Me-amd)(CO)2 + OH → Rh(CH3NC(CH2)NCH3)(CO)2 + H2O (Me-amd is N,N'-dimethylacetamidinate, C4H9N2)", "note": "Its own record has doubts.", "ωB97M-V": -85.2, "PW6B95-D3(BJ)": -90.0, "PBE0-D3(BJ)": -90.5, "r²SCAN-D4": -100.6}, {"member": "Rh(Me-amd)(CO)2 + OH → Rh(CH3NC(CH3)NCH2)(CO)2 + H2O (Me-amd is N,N'-dimethylacetamidinate, C4H9N2)", "ωB97M-V": -132.7, "PW6B95-D3(BJ)": -137.1, "PBE0-D3(BJ)": -134.5, "r²SCAN-D4": -139.4}], "agreement": {"margin": 4.0, "all methods": {"on_each_member's_sign": {"agree": 15, "disagree": 0, "too_close_to_tell": 1}, "on_each_pair's_order": {"agree": 100, "disagree": 11, "too_close_to_tell": 9}}, "PW6B95-D3(BJ) against ωB97M-V": {"on_each_member's_sign": {"agree": 15, "disagree": 0, "too_close_to_tell": 1}, "on_each_pair's_order": {"agree": 113, "disagree": 0, "too_close_to_tell": 7}, "mean_difference": -6.51, "mean_absolute_difference_as_percent_of_the_mean_size": 8.9, "mean_absolute_difference_in_changes_between_members_as_percent_of_their_mean_size": 3.8}, "PBE0-D3(BJ) against ωB97M-V": {"on_each_member's_sign": {"agree": 15, "disagree": 0, "too_close_to_tell": 1}, "on_each_pair's_order": {"agree": 108, "disagree": 0, "too_close_to_tell": 12}, "mean_difference": -5.14, "mean_absolute_difference_as_percent_of_the_mean_size": 7.5, "mean_absolute_difference_in_changes_between_members_as_percent_of_their_mean_size": 7.9}, "r²SCAN-D4 against ωB97M-V": {"on_each_member's_sign": {"agree": 15, "disagree": 0, "too_close_to_tell": 1}, "on_each_pair's_order": {"agree": 100, "disagree": 9, "too_close_to_tell": 11}, "mean_difference": -16.6, "mean_absolute_difference_as_percent_of_the_mean_size": 22.8, "mean_absolute_difference_in_changes_between_members_as_percent_of_their_mean_size": 17.4}}}, {"quantity": "the enthalpy of the fastest path's highest saddle over the free reactants at 298 K, in kJ/mol", "methods_and_checks": ["Single points in def2-TZVPD in PySCF, on ωB97X-D3(BJ) structures (or in a few cases ωB97X-V's) that the learned potential OrbMol-v2 proposed, with harmonic thermal terms. Each is one reaction of free molecules in the gas, which was listed by rule, and the pair may react faster in another way. Against measurements on small molecules, ωB97M-V missed three of our five marks. Its reaction enthalpies are off by 7 kJ/mol on average (8%) in 27 cases with no transition metal, which passed, and by 20 (24%) in 14 with one, which missed. Its 16 rates of abstraction are off threefold on average, which passed. Its 12 other rates are off twentyfold, and their changes between like cases by 106%, which missed. The worst are its only two of transition metals: Ti(NMe2)4 with NH3 is ten million times too slow, for no known reason, and Fe(CO)4 with H2, which changes spin, 20,000 times too fast. Its 20 activation energies are off by 7 kJ/mol (42%), which missed. In that order CCSD(T), which lacks that Ti case, is off by 6%, 16%, elevenfold, eightfold and 21%. Four more cases have no calculated rate. Nearly all the rates are of silanes and germanes, and none is of Mo, W, Ru, Rh or Ir, nor of an exchange between centres, a silylation, an addition to an oxo or a transfer of O."], "members": [{"member": "Rh(Me-amd)(CO)2 + Br → Rh(CH3NC(CH2)NCH3)(CO)2 + HBr (Me-amd is N,N'-dimethylacetamidinate, C4H9N2)", "note": "Its own record has doubts.", "ωB97M-V": 46.0, "PW6B95-D3(BJ)": 27.7, "PBE0-D3(BJ)": 16.2, "r²SCAN-D4": -2.3}, {"member": "Rh(Me-amd)(CO)2 + CH3 → Rh(CH3NC(CH2)NCH3)(CO)2 + CH4 (Me-amd is N,N'-dimethylacetamidinate, C4H9N2)", "ωB97M-V": 40.1, "PW6B95-D3(BJ)": 29.9, "PBE0-D3(BJ)": 24.7, "r²SCAN-D4": 22.5}, {"member": "Rh(Me-amd)(CO)2 + CH3 → Rh(CH3NC(CH3)NCH2)(CO)2 + CH4 (Me-amd is N,N'-dimethylacetamidinate, C4H9N2)", "ωB97M-V": 31.6, "PW6B95-D3(BJ)": 18.7, "PBE0-D3(BJ)": 13.9, "r²SCAN-D4": 12.7}, {"member": "Rh(Me-amd)(CO)2 + Cl → Rh(CH3NC(CH2)NCH3)(CO)2 + HCl (Me-amd is N,N'-dimethylacetamidinate, C4H9N2)", "note": "Its own record has doubts.", "ωB97M-V": -21.5, "PW6B95-D3(BJ)": -35.8, "PBE0-D3(BJ)": -47.0, "r²SCAN-D4": -65.6}, {"member": "Rh(Me-amd)(CO)2 + Cl → Rh(CH3NC(CH3)NCH2)(CO)2 + HCl (Me-amd is N,N'-dimethylacetamidinate, C4H9N2)", "note": "Its own record has doubts.", "ωB97M-V": -58.4, "PW6B95-D3(BJ)": -76.9, "PBE0-D3(BJ)": -79.7, "r²SCAN-D4": -101.9}, {"member": "Rh(Me-amd)(CO)2 + F → Rh(CH3NC(CH3)NCH2)(CO)2 + HF (Me-amd is N,N'-dimethylacetamidinate, C4H9N2)", "note": "Its own record has doubts.", "ωB97M-V": -121.6, "PW6B95-D3(BJ)": -132.8, "PBE0-D3(BJ)": -130.0, "r²SCAN-D4": -168.0}, {"member": "Rh(Me-amd)(CO)2 + H → Rh(CH3NC(CH2)NCH3)(CO)2 + H2 (Me-amd is N,N'-dimethylacetamidinate, C4H9N2)", "ωB97M-V": 32.2, "PW6B95-D3(BJ)": 22.0, "PBE0-D3(BJ)": 18.0, "r²SCAN-D4": 0.0}, {"member": "Rh(Me-amd)(CO)2 + H → Rh(CH3NC(CH3)NCH2)(CO)2 + H2 (Me-amd is N,N'-dimethylacetamidinate, C4H9N2)", "ωB97M-V": 12.0, "PW6B95-D3(BJ)": 0.0, "PBE0-D3(BJ)": -3.5, "r²SCAN-D4": -19.2}, {"member": "Rh(Me-amd)(CO)2 + NH2 → Rh(CH3NC(CH2)NCH3)(CO)2 + NH3 (Me-amd is N,N'-dimethylacetamidinate, C4H9N2)", "ωB97M-V": 28.5, "PW6B95-D3(BJ)": 19.6, "PBE0-D3(BJ)": 12.2, "r²SCAN-D4": 3.4}, {"member": "Rh(Me-amd)(CO)2 + NH2 → Rh(CH3NC(CH3)NCH2)(CO)2 + NH3 (Me-amd is N,N'-dimethylacetamidinate, C4H9N2)", "note": "Its own record has doubts.", "ωB97M-V": -13.4, "PW6B95-D3(BJ)": -22.5, "PBE0-D3(BJ)": -28.4, "r²SCAN-D4": -40.0}, {"member": "Rh(Me-amd)(CO)2 + O → Rh(CH3NC(CH2)NCH3)(CO)2 + OH (Me-amd is N,N'-dimethylacetamidinate, C4H9N2) (O as a triplet)", "note": "Its own record has doubts.", "ωB97M-V": -30.5, "PW6B95-D3(BJ)": -36.1, "PBE0-D3(BJ)": -35.7, "r²SCAN-D4": -79.1}, {"member": "Rh(Me-amd)(CO)2 + O → Rh(CH3NC(CH3)NCH2)(CO)2 + OH (Me-amd is N,N'-dimethylacetamidinate, C4H9N2) (O as a triplet)", "note": "Its own record has doubts.", "ωB97M-V": -47.4, "PW6B95-D3(BJ)": -54.9, "PBE0-D3(BJ)": -58.9, "r²SCAN-D4": -104.6}, {"member": "Rh(Me-amd)(CO)2 + OH → Rh(CH3NC(CH2)NCH3)(CO)2 + H2O (Me-amd is N,N'-dimethylacetamidinate, C4H9N2)", "note": "Its own record has doubts.", "ωB97M-V": -34.7, "PW6B95-D3(BJ)": -28.7, "PBE0-D3(BJ)": -30.9, "r²SCAN-D4": -54.0}], "agreement": {"margin": 4.0, "all methods": {"on_each_member's_sign": {"agree": 9, "disagree": 1, "too_close_to_tell": 3}, "on_each_pair's_order": {"agree": 66, "disagree": 7, "too_close_to_tell": 5}}, "PW6B95-D3(BJ) against ωB97M-V": {"on_each_member's_sign": {"agree": 12, "disagree": 0, "too_close_to_tell": 1}, "on_each_pair's_order": {"agree": 71, "disagree": 2, "too_close_to_tell": 5}, "mean_difference": -10.2, "mean_absolute_difference_as_percent_of_the_mean_size": 27.9, "mean_absolute_difference_in_changes_between_members_as_percent_of_their_mean_size": 11.8}, "PBE0-D3(BJ) against ωB97M-V": {"on_each_member's_sign": {"agree": 12, "disagree": 0, "too_close_to_tell": 1}, "on_each_pair's_order": {"agree": 67, "disagree": 4, "too_close_to_tell": 7}, "mean_difference": -14.8, "mean_absolute_difference_as_percent_of_the_mean_size": 38.5, "mean_absolute_difference_in_changes_between_members_as_percent_of_their_mean_size": 17.4}, "r²SCAN-D4 against ωB97M-V": {"on_each_member's_sign": {"agree": 9, "disagree": 1, "too_close_to_tell": 3}, "on_each_pair's_order": {"agree": 68, "disagree": 5, "too_close_to_tell": 5}, "mean_difference": -35.3, "mean_absolute_difference_as_percent_of_the_mean_size": 88.6, "mean_absolute_difference_in_changes_between_members_as_percent_of_their_mean_size": 28.3}}}]}